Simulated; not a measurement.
{"series": "Competing phases: Ruddlesden–Popper Srₙ₊₁TiₙO₃ₙ₊₁, stress-free", "what_changes": "n", "about": "These values are gathered from the members' own records, and the series may have further members that aren't given here. A pair of members is compared in the methods that have both. The methods disagree on it if two put it in opposite orders, each by more than any stated margin, and it's otherwise too close to tell if one is within that margin. Signs are counted likewise. A percentage is null where the mean size is within the margin. Agreement between methods doesn't show that they're right.", "quantities": [{"quantity": "its energy over the compounds into which it could split, in meV per formula unit", "methods_and_checks": ["DFT in VASP at 0 K, in small ordered cells, from structures that the learned potential PET-MAD proposed. Each functional has its own relaxations, but for HSE06, which is on the r²SCAN+rVV10 structures. For such cells it has no check against measurements."], "members": [{"member": "1", "r²SCAN+rVV10": -187.3, "PBEsol": -196.2, "LDA": -190.1, "HSE06": -207.7}, {"member": "2", "r²SCAN+rVV10": -234.1, "PBEsol": -241.8, "LDA": -231.1, "HSE06": -256.5}, {"member": "3", "r²SCAN+rVV10": -242.3, "PBEsol": -248.2, "LDA": -236.1, "HSE06": -260.2}, {"member": "4", "r²SCAN+rVV10": -243.8, "PBEsol": -249.3, "LDA": -237.6, "HSE06": -255.7}], "agreement": {"margin": 1.5, "all methods": {"on_each_member's_sign": {"agree": 4, "disagree": 0}, "on_each_pair's_order": {"agree": 4, "disagree": 0, "too_close_to_tell": 2}}, "PBEsol against r²SCAN+rVV10": {"on_each_member's_sign": {"agree": 4, "disagree": 0}, "on_each_pair's_order": {"agree": 5, "disagree": 0, "too_close_to_tell": 1}, "mean_difference": -7.0, "mean_absolute_difference_as_percent_of_the_mean_size": 3.1, "mean_absolute_difference_in_changes_between_members_as_percent_of_their_mean_size": 6.8}, "LDA against r²SCAN+rVV10": {"on_each_member's_sign": {"agree": 4, "disagree": 0}, "on_each_pair's_order": {"agree": 5, "disagree": 0, "too_close_to_tell": 1}, "mean_difference": 3.15, "mean_absolute_difference_as_percent_of_the_mean_size": 2.0, "mean_absolute_difference_in_changes_between_members_as_percent_of_their_mean_size": 17.0}, "HSE06 against r²SCAN+rVV10": {"on_each_member's_sign": {"agree": 4, "disagree": 0}, "on_each_pair's_order": {"agree": 4, "disagree": 0, "too_close_to_tell": 2}, "mean_difference": -18.1, "mean_absolute_difference_as_percent_of_the_mean_size": 8.0, "mean_absolute_difference_in_changes_between_members_as_percent_of_their_mean_size": 19.1}}}]}